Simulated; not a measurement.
{"formula": "Ac2AuP2O", "space_group": "C2/m", "property": "Bader charges", "method": {"name": "r²SCAN, with Bader's analysis of the density", "program": "our DFT code", "known_error": "In our tests on over 100 crystals, our DFT code's and VASP's mean charges of an element differed by 0.01 e in the median, and by about 0.3 e at most, in perchlorates, where our DFT code's match a calculation with all the electrons."}, "notes": ["Sites are numbered by element in the order of the structure's list, and are given only where an element's atoms differ by 0.05 e or more.", "A Bader charge is not an oxidation state: in a salt it's usually smaller, and in an alloy it also counts how the atoms share the space.", "Our own script averages the atoms' charges, and gives any maximum of the density on a bond between two like atoms of a non-metal or metalloid to those atoms.", "The values leave out spin–orbit coupling.", "The remaining notes are on the crystal's structure and ground state.", "The ground state's two gaps alone don't show whether spin–orbit coupling has inverted the bands."], "caution": "The crystal's structure or ground state is in some doubt; see the notes after the results.", "structure": {"cell": {"a": 15.914, "b": 4.369, "c": 10.399, "beta": 129.97}, "sites": [["Ac", "4i", 0.1296, 0, 0.4501], ["Ac", "4i", 0.1732, 0, 0.1121], ["Au", "4i", 0.4118, 0, 0.2035], ["P", "4i", 0.1434, 0, 0.7674], ["P", "4i", 0.4577, 0, 0.8627], ["O", "4i", 0.2752, 0, 0.4218]], "relaxed_in": "r²SCAN", "starting_structure": "a guess, made by putting other elements into another crystal's structure, and relaxing or resizing it with learned potentials"}, "values": {"mean_charges_e": {"Ac": 2.02, "Au": -0.53, "P": -1.03, "O": -1.45}, "charges_of_unlike_sites_e": {"Ac1": 2.1, "Ac2": 1.94}, "mean_basin_volumes_Å3": {"Ac": 23.5, "Au": 25.6, "P": 25.5, "O": 15.0}}, "ground_state": {"method": "r²SCAN", "program": "our DFT code", "energy_above_hull_meV_per_atom": 0, "magnetic_order": "none"}, "notes_on_the_results": {"notes": ["The remaining notes are on the crystal's structure and ground state.", "In r²SCAN, a gap as narrow as this crystal's is often half the real one, or less."]}, "run_times": {"this_property": ["Our DFT code, r²SCAN single point with Bader charges (12 atoms, 135 k-points): 32 s on 4 vCPUs (AMD EPYC)."]}}